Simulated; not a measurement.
{"reaction": "Cu(acac)2 + SiH(CH3)3 → CuH(acac) + Si(CH3)3(OC(CH3)(CHC(CH3)(O)))", "what": "Exchange of ligands in the gas: acac on Cu changes places with H on the Si of SiH(CH3)3.", "abbreviations": {"acac": "acetylacetonate, C5H7O2"}, "about": "One reaction of two uncharged molecules in the gas. The first is a precursor for atomic layer or chemical vapour deposition, a fragment of one or the product of its earlier exchanges, and the other a co-reactant, etchant, by-product or radical that it may meet. Such reactions run where doses overlap, and are only analogues of those on a surface. The reaction was listed by rule, so the same pair may react faster in another way, and its molecules may never have been made. Each is taken as a monomer, though some, such as BH3 and many of Al's, dimerise. Formulas show which atoms are joined, and no multiple bonds.", "method": {"program": "PySCF 2.15.1, in Gaussian basis sets with density fitting. Elements beyond Kr have scalar-relativistic core potentials, and lighter ones no relativity.", "search": "The learned potential OrbMol-v2 searched each molecule's shapes, conformers and spins. It sought the path from random guesses with the bonds half made, and by drawing the free molecules together, and followed each saddle down on both sides. Isomers of one complex are taken to interconvert freely.", "structures": "The lowest few forms of each molecule and the lowest path's saddles were relaxed in ωB97X-D3(BJ), in def2-TZVP with def2-SVP on C and H. So were that path's intermediates, and the reactants' complex and the deepest one where the potential binds them by over 34 kJ/mol, in one whole spin. That functional also gave the harmonic vibrations (by finite differences), the dipoles, the Mayer bond orders and the Hirshfeld charges, whose free atoms are spherical, spin-restricted Hartree–Fock ones.", "energies": "Single points on those structures in def2-TZVPD, with no counterpoise correction. ωB97M-V is the main method, and each molecule has the spin that is lowest in it. Open shells are unrestricted, and so is a singlet saddle, pair's complex or molecule with a partly filled d shell, where ωB97X-D3(BJ) finds that lower. Those states were tested for stability only in that functional, from which the others start. The d⁰ molecules of Cr, Ru and Os were tested too, unless a doubt says otherwise, but are taken as open shells only where all four functionals prefer that by 8 kJ/mol or more, since exact exchange favours it. Other singlet molecules are restricted and untested. r²SCAN has no exact exchange, and usually puts barriers too low. Spin–orbit coupling is left out, but for the levels of free O, OH and halogen atoms, which are from separate first-order PBE0 runs in our DFT code.", "thermal_terms": "Ideal gases at 1 bar, of rigid rotors with unscaled harmonic vibrations, each in one conformer. The entropy of modes under about 100 cm⁻¹ is damped by Grimme's formula. All the methods share these terms.", "rates": "Transition-state theory from the free reactants over each saddle, with Eckart's tunnelling. That is in series with their meeting, as hard spheres 5 Å across, and with the products' parting, by detailed balance with such a meeting (or for a single product, with its falling apart at kT/h). They're forward rates, in the limit of high pressure, with any complex in a steady state. An error of 10 kJ/mol changes one eightfold at 300 °C. The shared entropies' error can be tenfold too, and isn't in the spread."}, "known_errors": ["Against measurements on small molecules, ωB97M-V missed three of our five marks. Its reaction enthalpies are off by 7 kJ/mol on average (8%) in 27 cases with no transition metal, which passed, and by 20 (24%) in 14 with one, which missed. Its 16 rates of abstraction are off threefold on average, which passed. Its 12 other rates are off twentyfold, and their changes between like cases by 106%, which missed. The worst are its only two of transition metals: Ti(NMe2)4 with NH3 is ten million times too slow, for no known reason, and Fe(CO)4 with H2, which changes spin, 20,000 times too fast. Its 20 activation energies are off by 7 kJ/mol (42%), which missed. In that order CCSD(T), which lacks that Ti case, is off by 6%, 16%, elevenfold, eightfold and 21%. Four more cases have no calculated rate. Nearly all the rates are of silanes and germanes, and none is of Mo, W, Ru, Rh or Ir, nor of an exchange between centres, a silylation, an addition to an oxo or a transfer of O.", "In 47 random cases with a rate, most of them small, a separate search from other random starts gave one over ten times higher in 1 (2%), by 300,000 times, and over ten times lower in 2.", "DFT refines only the potential's lowest saddle for a stage, unless that fails. "], "molecules": {"Cu(acac)2": {"spin": "doublet", "reacting_bonds": ["Cu–O 1.92 Å, order 0.58; summed over that group's 2 donor atoms, 1.16"], "charges_e": ["Cu +0.65"], "dipole_D": 0.0, "symmetry_number": 4}, "SiH(CH3)3": {"spin": "singlet", "reacting_bonds": ["Si–H 1.49 Å, order 0.94"], "charges_e": ["Si +0.36"], "dipole_D": 0.64, "symmetry_number": 3}, "CuH(acac)": {"spin": "doublet", "reacting_bonds": ["Cu–H 1.50 Å, order 0.94"], "charges_e": ["Cu +0.52"], "dipole_D": 3.43, "symmetry_number": 1}, "Si(CH3)3(OC(CH3)(CHC(CH3)(O)))": {"spin": "singlet", "reacting_bonds": ["Si–O 1.68 Å, order 1.01"], "charges_e": ["Si +0.45"], "dipole_D": 4.16, "symmetry_number": 1}}, "reaction_enthalpy_at_298_K_kJ_mol": {"ωB97M-V": 91.6, "PW6B95-D3(BJ)": 99.2, "PBE0-D3(BJ)": 99.6, "r²SCAN-D4": 106.8, "range": "15.2 kJ/mol, 15% of their mean size", "signs": "agree"}, "of_which_zero_point_kJ_mol": -4.0, "reaction_entropy_at_298_K_J_mol_K": 39.0, "ωB97M-V_reaction_free_energy_at_1_bar_kJ_mol": {"100 °C": 77.3, "200 °C": 73.6, "300 °C": 69.9, "400 °C": 66.2}, "paths": [{"whole_spin": "doublet", "tries": 184, "path": "The lowest found. A lower one may exist.", "stages": [{"saddle_between": "the reactants' complex and the products' complex, by descents on the potential, whose saddle is like this one", "imaginary_mode_cm-1": "132i", "enthalpy_over_the_free_reactants_at_298_K_kJ_mol": {"ωB97M-V": 86.5, "PW6B95-D3(BJ)": 86.2, "PBE0-D3(BJ)": 90.3, "r²SCAN-D4": 90.7, "range": "4.5 kJ/mol, 5% of their mean size", "signs": "agree"}, "of_which_zero_point_kJ_mol": 2.8, "entropy_at_298_K_J_mol_K": -177.0, "parting": ["Cu–O 1.99 Å, order 0.36; summed over that group's 2 donor atoms, 0.51", "Si–H 1.67 Å, order 0.47"], "forming": ["Cu–H 1.61 Å, order 0.47", "Si–O 2.03 Å, order 0.41; summed over that group's 2 donor atoms, 0.44"], "other_bonds_between_the_two": ["Cu–Si 2.75 Å, order 0.29"], "charge_on_the_first_reactants_atoms_e": 0.1, "spin_on_them": 0.88, "structure_Å": "Cu 0.00 0.00 0.00; C -3.33 1.56 2.06; H -2.79 2.18 2.80; H -3.66 2.24 1.26; H -4.20 1.10 2.54; C -2.37 0.55 1.49; O -1.36 1.04 0.90; C -2.63 -0.82 1.65; H -3.54 -1.11 2.18; C -1.78 -1.85 1.20; C -2.16 -3.29 1.47; H -3.11 -3.38 2.02; H -1.35 -3.77 2.05; H -2.24 -3.82 0.51; O -0.69 -1.70 0.58; C -2.29 1.59 -3.49; H -2.65 0.61 -3.82; H -1.89 2.16 -4.35; H -3.12 2.18 -3.06; C -1.20 1.42 -2.45; O -0.83 0.27 -2.14; C -0.64 2.63 -1.87; H -1.09 3.58 -2.16; C 0.41 2.66 -1.00; C 0.92 3.94 -0.41; H 0.81 3.89 0.68; H 0.39 4.82 -0.79; H 2.00 4.04 -0.63; O 1.06 1.58 -0.58; C 3.76 0.42 -0.65; H 4.62 0.48 -1.33; H 3.90 -0.45 0.01; H 3.76 1.32 -0.02; Si 2.18 0.27 -1.65; H 1.37 -0.66 -0.54; C 2.26 1.54 -3.05; H 2.44 2.57 -2.71; H 3.11 1.24 -3.68; H 1.37 1.54 -3.69; C 2.19 -1.32 -2.67; H 2.92 -1.27 -3.49; H 1.19 -1.49 -3.10; H 2.42 -2.20 -2.03"}], "lowest_complexes_found": [{"what": "the reactants' complex", "enthalpy_over_the_free_reactants_at_298_K_kJ_mol": {"ωB97M-V": -24.8, "PW6B95-D3(BJ)": -24.2, "PBE0-D3(BJ)": -24.3, "r²SCAN-D4": -23.5, "range": "1.3 kJ/mol, 5% of their mean size", "signs": "agree"}, "entropy_at_298_K_J_mol_K": -150.1, "parting": ["Cu–O 1.93 Å, order 0.57; summed over that group's 2 donor atoms, 1.13", "Si–H 1.49 Å, order 0.89"], "forming": ["Cu–H 2.31 Å, order 0.05", "Si–O 3.68 Å, order 0.00"], "charge_on_the_first_reactants_atoms_e": 0.03, "spin_on_them": 1.01}]}], "rates": {"°C": [100, 200, 300, 400], "log10_rate_constant_cm3_per_molecule_and_s": {"ωB97M-V": [-27.9, -25.2, -23.5, -22.3], "PW6B95-D3(BJ)": [-27.8, -25.2, -23.5, -22.2], "PBE0-D3(BJ)": [-28.4, -25.7, -23.8, -22.5], "r²SCAN-D4": [-28.5, -25.7, -23.9, -22.6], "range": [0.7, 0.5, 0.4, 0.4]}, "ωB97M-V_log10_chance_per_collision": [-18.3, -15.8, -14.1, -12.8], "ωB97M-V_limited_at_300_°C_by": "a saddle", "ωB97M-V_tunnelling_factor_at_the_highest_saddle": [1.0, 1.0, 1.0, 1.0]}, "run_times": ["search over shapes, conformers and spins, with the learned potential OrbMol-v2, 2 runs (27 to 29 atoms): 70 to 201 s each on 16 vCPUs (AMD EPYC, Intel Xeon).", "ωB97X-D3(BJ) relaxations and vibrations, and single points in four functionals, in PySCF (29 atoms): 5,651 s on 16 vCPUs (AMD EPYC).", "search over shapes, conformers and spins, with the learned potential OrbMol-v2, 2 runs (14 to 16 atoms): 17 to 54 s each on 4 vCPUs (AMD EPYC, Intel Xeon).", "ωB97X-D3(BJ) relaxations and vibrations, and single points in four functionals, in PySCF (14 atoms): 213 s on 4 vCPUs (AMD EPYC).", "ωB97X-D3(BJ) relaxations and vibrations, and single points in four functionals, in PySCF, 2 runs (16 to 27 atoms): 1,817 to 2,728 s each on 8 vCPUs (AMD EPYC).", "search for a reaction's path, with the learned potential OrbMol-v2 (43 atoms): 3,581 s on 16 vCPUs (Intel Xeon).", "ωB97X-D3(BJ) saddle search and vibrations, and single points in four functionals, in PySCF (43 atoms): 17,650 s on 32 vCPUs (AMD EPYC).", "ωB97X-D3(BJ) relaxation of a complex, its vibrations, and single points in four functionals, in PySCF (43 atoms): 16,186 s on 32 vCPUs (AMD EPYC).", "search for a reaction's path, with the learned potential OrbMol-v2 (43 atoms): 3,004 s on 32 vCPUs (AMD EPYC)."]}